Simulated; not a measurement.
{"material": "F-43m YPtSb(110) on F-43m CdTe(110)", "family": "junctions of semiconductors and insulators", "design": {"substrate": "CdTe", "film": "YPtSb", "fit": 1}, "method": "One abrupt interface between two stoichiometric slabs in vacuum, at 0 K, with the film strained to the substrate. Indices are on the axes of each space group's standard setting. Each crystal was relaxed beforehand in r²SCAN+rVV10 in VASP. The learned potential PET-MAD ranked its faces and endings, and with D3 chose the arrangement, and but for magnetic metals and some other magnets set the film's thinning and inner displacements and each slab's far face, which DFT holds as they are. r²SCAN+rVV10 in our DFT code (PAW, 480 eV, dipole correction) relaxed up to 6 Å on each side of the interface, and the same atoms of each slab alone, for up to three pairs of endings. The values are those of the pair with the highest work of separation less the cost of its two cuts, which is the potential's less what the bare slabs gain in DFT. Band edges are those of the unstrained bulk crystals in HSE06, plus any spin–orbit shift from r²SCAN in VASP, lined up by the atoms' potentials in each slab's middle, and followed to the interface along any field there.", "check_against_measurements": {"summary": "The valence offsets were compared with published measurements on 103 pairs, whatever face was measured, and the conduction offsets on 40, many of them derived from measured gaps. They were 0.91 and 0.93 eV off (root mean square). Half of the valence offsets were within 0.38 eV, but 19 missed by over 1 eV, and the worst by 3.9 eV. Sorted afterwards, those with a face that is said to be made neutral by a partly filled plane, or with a warning of a field, did no better than predicting no change, and those with a gap of over 6 eV were about 1.2 eV off. The work and the dipole are unchecked. About a fifth of the library was added after this comparison: most of its magnets, ordered alloys and semimetals, every crystal of over 24 atoms, and those with Pr, Nd or a noble gas.", "properties": {"valence offset": {"bar": "missed, with a mean error in a change of 0.92 eV, against a bar of 0.35 and 1.76 for predicting no change", "least_change_taken_as_resolved": "0.95 eV"}, "conduction offset": {"bar": "missed, with a mean error in a change of 0.70 eV, against a bar of 0.35 and 1.42 for predicting no change", "least_change_taken_as_resolved": "0.95 eV"}}}, "known_limit": "Our DFT code often warns that a k-mesh, which is shifted off Γ, lacks the crystal's symmetry. For 107 bulk crystals with that warning, the HSE06 gaps were within 0.1 eV of VASP's. Its effect on the slabs is untested.", "warnings": ["Nothing tests how far the two crystals would react in time, or whether this interface could be grown. Other faces, endings or oxygen contents can give very different values."], "caution": "Some of these results are doubtful; see the notes after them.", "substrate": {"formula": "CdTe", "space_group": "F-43m", "lattice_lengths_A": [6.527, 6.527, 6.527], "face": "(110)", "cells_in_the_ending": 1, "outer_planes_before_relaxing": "CdTe, CdTe at 2.3 Å", "on_the_relaxed_bare_face": "each element's outermost atom lies at a depth of 0.0 Å for Te and 0.8 Å for Cd", "hse06_gap_eV": 1.29, "r2scan_rvv10_gap_without_spin_orbit_coupling_eV": 1.17, "spin_orbit_coupling_included": true, "bare_ionisation_energy_eV": 5.45, "bare_electron_affinity_eV": 4.16}, "film": {"formula": "YPtSb", "space_group": "F-43m", "lattice_lengths_A": [6.566, 6.566, 6.566], "face": "(110)", "cells_in_the_ending": 1, "outer_planes_before_relaxing": "YPtSb, YPtSb at 2.3 Å", "on_the_relaxed_bare_face": "each element's outermost atom lies at a depth of 0.0 Å for Sb, 0.1 Å for Y and 0.4 Å for Pt", "note": "The lattice lengths are the unstrained crystal's, and the bare levels the strained film's.", "hse06_gap_eV": 0.64, "r2scan_rvv10_gap_without_spin_orbit_coupling_eV": 0.53, "spin_orbit_coupling_included": true, "bare_ionisation_energy_eV": 3.64, "bare_electron_affinity_eV": 3.0}, "fit": "1 cell of YPtSb(110) on 1 of CdTe(110), with [1-10] along [1-10], in 30.1 Å² and 50 atoms; the film is strained by −0.6% and −0.6% in the plane and +0.7% along its normal", "values": {"valence_offset_eV": 1.6, "conduction_offset_eV": 0.95, "work_of_separation_J_per_m2": 1.34, "shortest_distance_across_A": 2.8, "interface_dipole_eV": -0.21, "alignment": "a broken gap (type III), with the lower conduction edge in CdTe and the higher valence edge in YPtSb"}, "standard_errors": {"valence_offset_eV": 0.2, "conduction_offset_eV": 0.2, "interface_dipole_eV": 0.2}, "definitions": {"valence_offset_eV": "The film's valence edge less the substrate's.", "conduction_offset_eV": "The film's conduction edge less the substrate's.", "work_of_separation_J_per_m2": "The energy to part the interface into two relaxed slabs, with the film still strained.", "shortest_distance_across_A": "The shortest distance between an atom of the substrate and one of the film.", "interface_dipole_eV": "How far joining raises the film's levels against the substrate's, from where a common vacuum level puts them.", "standard_errors": "Rough allowances for tied endings, a field in a slab, charge in r²SCAN's bands or a semimetal's gap on the k-mesh. They aren't statistical, and leave out the method's own error."}, "search": ["the learned potential PET-MAD, with D3's dispersion, relaxed 32 placings, and has a work of separation of 1.33 J/m² for this one", "CdTe ends, before relaxing and in one cell of its face, in CdTe, CdTe at 2.3 Å", "YPtSb ends, before relaxing and in one cell of its face, in YPtSb, YPtSb at 2.3 Å"], "other_endings": [], "bonding": "shortest distance across 2.80 Å (Sb–Cd, the film's atom first); contacts within 1.17 times their covalent radii and 0.7 Å of both atoms' shortest: Sb–Cd 3.3 per nm² at 2.80 Å, Pt–Te 3.3 per nm² at 2.94 Å, Y–Cd 3.3 per nm² at 3.15 Å, Y–Te 6.6 per nm² at 3.23 Å", "structure": {"cell_A": [[4.615, 0.0, 0.0], [0.0, 6.527, 0.0], [0.0, 0.0, 57.6]], "symbols": "Cd Te Cd Te Cd Te Cd Te Cd Te Cd Te Cd Te Cd Te Cd Te Cd Te Y Pt Sb Y Pt Sb Y Pt Sb Y Pt Sb Y Pt Sb Y Pt Sb Y Pt Sb Y Pt Sb Y Pt Sb Y Pt Sb", "substrate_atoms": 20, "positions_from_the_learned_potential_A": [[2.3, 3.73, 7.35], [4.61, 5.04, 6.54], [4.61, 6.46, 8.96], [2.3, 1.58, 9.09], [2.31, 3.26, 11.36], [0.0, 4.9, 11.36], [0.0, 6.53, 13.66], [2.31, 1.63, 13.66], [2.31, 3.26, 15.97], [0.0, 4.9, 15.97], [0.0, 0.0, 18.28], [2.31, 1.63, 18.28], [2.31, 3.26, 20.59], [0.0, 4.9, 20.59], [0.0, 0.0, 22.89], [2.31, 1.63, 22.89], [2.3, 3.16, 25.24], [4.61, 4.81, 25.13], [4.58, 6.19, 27.49], [2.29, 1.72, 27.68], [2.3, 5.03, 50.95], [4.61, 0.19, 50.76], [2.3, 1.78, 51.06], [4.61, 1.79, 48.61], [2.3, 3.45, 48.64], [4.61, 5.03, 48.61], [2.3, 5.04, 46.29], [4.61, 0.15, 46.29], [2.3, 1.78, 46.29], [4.61, 1.77, 43.95], [2.3, 3.42, 43.95], [4.61, 5.05, 43.95], [2.3, 5.04, 41.61], [4.61, 0.15, 41.61], [2.3, 1.78, 41.61], [4.61, 1.77, 39.27], [2.3, 3.42, 39.27], [4.61, 5.05, 39.27], [2.3, 5.04, 36.94], [4.61, 0.15, 36.94], [2.3, 1.78, 36.94], [4.61, 1.77, 34.6], [2.3, 3.42, 34.6], [4.61, 5.05, 34.6], [2.3, 5.06, 32.28], [4.61, 0.19, 32.26], [2.3, 1.78, 32.29], [4.61, 1.75, 29.92], [2.3, 3.42, 30.06], [4.61, 4.98, 30.01]], "relaxed_positions_A": [[2.3, 3.73, 7.35], [4.61, 5.04, 6.54], [4.61, 6.46, 8.96], [2.3, 1.58, 9.09], [2.31, 3.26, 11.36], [0.0, 4.9, 11.36], [0.0, 6.53, 13.66], [2.31, 1.63, 13.66], [2.31, 3.26, 15.97], [0.0, 4.9, 15.97], [0.0, 0.0, 18.28], [2.31, 1.63, 18.28], [2.31, 3.26, 20.59], [0.0, 4.9, 20.59], [0.0, 0.0, 22.89], [2.31, 1.63, 22.89], [2.3, 3.19, 25.26], [4.61, 4.83, 25.14], [4.6, 6.25, 27.5], [2.3, 1.74, 27.67], [2.3, 5.02, 50.97], [4.61, 0.18, 50.78], [2.3, 1.77, 51.07], [4.61, 1.78, 48.63], [2.3, 3.44, 48.65], [4.61, 5.02, 48.63], [2.3, 5.03, 46.3], [4.61, 0.14, 46.3], [2.3, 1.77, 46.3], [4.61, 1.76, 43.96], [2.3, 3.41, 43.96], [4.61, 5.04, 43.96], [2.3, 5.03, 41.63], [4.61, 0.14, 41.63], [2.3, 1.77, 41.63], [4.61, 1.76, 39.29], [2.3, 3.41, 39.29], [4.61, 5.04, 39.29], [2.3, 5.03, 36.95], [4.61, 0.14, 36.95], [2.3, 1.77, 36.95], [4.61, 1.76, 34.61], [2.3, 3.41, 34.61], [4.61, 5.04, 34.61], [2.3, 5.04, 32.29], [4.61, 0.17, 32.27], [2.3, 1.76, 32.29], [4.61, 1.73, 29.93], [2.3, 3.37, 30.1], [4.61, 4.96, 29.98]], "largest_force_eV_per_A": 0.016}, "notes_on_the_results": {"warnings": ["In r²SCAN's narrower gaps the two crystals' bands overlap, so charge that passes between them may make the offsets too small."]}, "run_times": ["structure search with the learned potential PET-MAD and D3 (50 atoms): 96 s on 16 vCPUs (AMD EPYC).", "r²SCAN+rVV10 potentials and edges of a bulk crystal in our DFT code, 2 runs (2 to 3 atoms): 4 to 6 s each on 16 vCPUs (AMD EPYC).", "HSE06 band edges of a bulk crystal in our DFT code, 2 runs (2 to 3 atoms): 9 s each on 16 vCPUs (AMD EPYC).", "r²SCAN+rVV10 relaxation of a slab in our DFT code, 3 runs (20 to 50 atoms): 17 to 258 s each on 16 vCPUs (AMD EPYC, Intel Xeon).", "r²SCAN+rVV10 single point of a slab in our DFT code, 3 runs (20 to 50 atoms): 32 to 129 s each on 16 vCPUs (AMD EPYC, Intel Xeon)."]}